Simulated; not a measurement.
{"series": "Adsorption of the hydrogen halides on GaN(0001), with NH₂ on three in four of the top Ga atoms and NH₃ on the rest, beyond DFT", "what_changes": "the halogen", "about": "These values are gathered from the members' own records, and the series may have further members that aren't given here. A pair of members is compared in the methods that have both. The methods disagree on it if two put it in opposite orders, each by more than any stated margin, and it's otherwise too close to tell if one is within that margin. Signs are counted likewise. A percentage is null where the mean size is within the margin. Agreement between methods doesn't show that they're right.", "quantities": [{"quantity": "adsorption energy, in eV", "methods_and_checks": ["Plane-wave PAW DFT, with one adsorbate in a periodic slab's cell. A learned potential proposed the poses, r²SCAN+rVV10 relaxed the best, and the other functionals took its lowest structure, which they relaxed again on metals and left as it was elsewhere, so another form may be lower in them. Each value is for the lowest structure found in which the adsorbate stays whole, counted from the clean slab and the free adsorbate, and is negative for binding. A member that reacted in every start, or in effect in its lowest structure, is missing. Reactions weren't searched for and no barrier was calculated, so a member with no remark on a lower product may be only metastable too. Members can also differ in their cell, as each one's coverage shows, and unlike surfaces in their slab's thickness and in how fully they're ended. The methods beyond DFT are single points on r²SCAN+rVV10's structures. The RPA takes the whole slab and PBEsol's orbitals, and rSE adds renormalised single excitations. A CCSD(T)-corrected value is RPA+rSE's on the slab, or failing that r²SCAN+rVV10's, plus CCSD(T)'s difference from it on a capped cluster."], "members": [{"member": "HF", "note": "1.0 per nm²; hydrogen-bonded; the search also met a lower product of a reaction, at -1.44 eV in r²SCAN+rVV10; in r²SCAN+rVV10 its class is unchecked against measurements; in RPA+rSE its class is unchecked against measurements", "RPA+rSE": -0.42, "RPA": -0.26, "r²SCAN+rVV10": -0.53, "rev-vdW-DF2": -0.45, "RPBE-D3": -0.42, "HSE06-D3": -0.46, "ωB97M-V": -0.36}, {"member": "HCl", "note": "1.0 per nm²; no bond to the surface; the search also met a lower product of a reaction, at -1.18 eV in r²SCAN+rVV10; in r²SCAN+rVV10 its class is unchecked against measurements; in RPA+rSE its class is unchecked against measurements", "RPA+rSE": -0.13, "RPA": -0.09, "r²SCAN+rVV10": -0.16, "rev-vdW-DF2": -0.13, "RPBE-D3": -0.14, "HSE06-D3": -0.16, "ωB97M-V": -0.16}], "agreement": {"margin": 0.05, "all methods": {"on_each_member's_sign": {"agree": 2, "disagree": 0}, "on_each_pair's_order": {"agree": 1, "disagree": 0}}, "RPA against RPA+rSE": {"on_each_member's_sign": {"agree": 2, "disagree": 0}, "on_each_pair's_order": {"agree": 1, "disagree": 0}, "mean_difference": 0.1, "mean_absolute_difference_as_percent_of_the_mean_size": 36.4, "mean_absolute_difference_in_changes_between_members_as_percent_of_their_mean_size": 41.4}, "r²SCAN+rVV10 against RPA+rSE": {"on_each_member's_sign": {"agree": 2, "disagree": 0}, "on_each_pair's_order": {"agree": 1, "disagree": 0}, "mean_difference": -0.07, "mean_absolute_difference_as_percent_of_the_mean_size": 25.5, "mean_absolute_difference_in_changes_between_members_as_percent_of_their_mean_size": 27.6}, "rev-vdW-DF2 against RPA+rSE": {"on_each_member's_sign": {"agree": 2, "disagree": 0}, "on_each_pair's_order": {"agree": 1, "disagree": 0}, "mean_difference": -0.015, "mean_absolute_difference_as_percent_of_the_mean_size": 5.5, "mean_absolute_difference_in_changes_between_members_as_percent_of_their_mean_size": 10.3}, "RPBE-D3 against RPA+rSE": {"on_each_member's_sign": {"agree": 2, "disagree": 0}, "on_each_pair's_order": {"agree": 1, "disagree": 0}, "mean_difference": -0.005, "mean_absolute_difference_as_percent_of_the_mean_size": 1.8, "mean_absolute_difference_in_changes_between_members_as_percent_of_their_mean_size": 3.4}, "HSE06-D3 against RPA+rSE": {"on_each_member's_sign": {"agree": 2, "disagree": 0}, "on_each_pair's_order": {"agree": 1, "disagree": 0}, "mean_difference": -0.035, "mean_absolute_difference_as_percent_of_the_mean_size": 12.7, "mean_absolute_difference_in_changes_between_members_as_percent_of_their_mean_size": 3.4}, "ωB97M-V against RPA+rSE": {"on_each_member's_sign": {"agree": 2, "disagree": 0}, "on_each_pair's_order": {"agree": 1, "disagree": 0}, "mean_difference": 0.015, "mean_absolute_difference_as_percent_of_the_mean_size": 16.4, "mean_absolute_difference_in_changes_between_members_as_percent_of_their_mean_size": 31.0}}}]}